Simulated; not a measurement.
{"series": "Selective deposition: RuO₄ [ruthenium tetroxide] on a layer of OctSH [1-octanethiol] on each surface", "what_changes": "the surface", "about": "These values are gathered from the members' own records, and the series may have further members that aren't given here. A pair of members is compared in the methods that have both. The methods disagree on it if two put it in opposite orders, each by more than any stated margin, and it's otherwise too close to tell if one is within that margin. Signs are counted likewise. A percentage is null where the mean size is within the margin. Agreement between methods doesn't show that they're right.", "quantities": [{"quantity": "the whole precursor's adsorption energy on the full layer, in eV", "methods_and_checks": ["Plane-wave PAW DFT on slabs in the DFT code. Learned potentials proposed the structures, r²SCAN+rVV10 converged them, and any other method is a single point on those. Energies have no zero-point terms. Each member has the fastest of its searched reactions, by transition-state theory at 250 °C and 10 Pa, so the sort can change along the series. A product can fall back until its by-product leaves, or until a further step uses it up, which is assumed to take a second. An H atom that splits off an arriving molecule on a metal is assumed not to return. The layer is one packing in a small periodic cell, on an ideal slab, and a missing molecule repeats in every cell. A real layer has a range of gaps, and boundaries and dirt, and can spread aside to make room. A co-reactant can also change it, as by hydrolysing a silane's remaining ligands. So these numbers don't say whether a real film grows. No barrier in a layer has been checked against a measurement. Forty cases on layers were searched again, from another seed and with twice the effort. In r²SCAN+rVV10, 76 bound states moved by 0.06 eV on average (5% of the binding), and three were lower by 0.2 to 0.9 eV. 126 reactions' tops moved by 0.15 eV (13% of their mean distance from the gas's level): 12 were lower by 0.2 to 1.3 eV, and 14 higher by 0.2 to 1.0. So the fastest rate at 250 °C moved over a hundredfold on 17 of 75 faces. Both searches share their potentials and their rules for sites, and can miss the same path. These are calculated steps on ideal slabs, and no forecast of whether or where a film grows, even where the methods agree. A rule that we built on such steps called 22 of 50 published cases of selective deposition rightly (44%), where always saying “no selectivity” gets 25."], "members": [{"member": "bare Ru(0001)", "note": "It binds more strongly beyond a barrier to its entry. It's held by a transfer of charge, with no bond, and so this depends on its coverage.", "r²SCAN+rVV10": -0.78, "rev-vdW-DF2": -0.63, "optB88-vdW": -0.78}, {"member": "bare TiN(100)", "r²SCAN+rVV10": -0.56, "rev-vdW-DF2": -0.42, "optB88-vdW": -0.57}]}, {"quantity": "the energy of the fastest reaction's top on the full layer, from the reactants, in eV", "methods_and_checks": ["Plane-wave PAW DFT on slabs in the DFT code. Learned potentials proposed the structures, r²SCAN+rVV10 converged them, and any other method is a single point on those. Energies have no zero-point terms. Each member has the fastest of its searched reactions, by transition-state theory at 250 °C and 10 Pa, so the sort can change along the series. A product can fall back until its by-product leaves, or until a further step uses it up, which is assumed to take a second. An H atom that splits off an arriving molecule on a metal is assumed not to return. The layer is one packing in a small periodic cell, on an ideal slab, and a missing molecule repeats in every cell. A real layer has a range of gaps, and boundaries and dirt, and can spread aside to make room. A co-reactant can also change it, as by hydrolysing a silane's remaining ligands. So these numbers don't say whether a real film grows. No barrier in a layer has been checked against a measurement. Forty cases on layers were searched again, from another seed and with twice the effort. In r²SCAN+rVV10, 76 bound states moved by 0.06 eV on average (5% of the binding), and three were lower by 0.2 to 0.9 eV. 126 reactions' tops moved by 0.15 eV (13% of their mean distance from the gas's level): 12 were lower by 0.2 to 1.3 eV, and 14 higher by 0.2 to 1.0. So the fastest rate at 250 °C moved over a hundredfold on 17 of 75 faces. Both searches share their potentials and their rules for sites, and can miss the same path. These are calculated steps on ideal slabs, and no forecast of whether or where a film grows, even where the methods agree. A rule that we built on such steps called 22 of 50 published cases of selective deposition rightly (44%), where always saying “no selectivity” gets 25."], "members": [{"member": "bare Ru(0001)", "note": "RuO₄ → RuO₃* + O*. Its top is a constrained structure, and no saddle. Somewhere on its path inhibitors have moved across the face, with no barrier calculated for that. Somewhere on its path other bonds changed too, or an inhibitor was pushed up.", "r²SCAN+rVV10": -0.18, "rev-vdW-DF2": 0.34, "optB88-vdW": 0.13}, {"member": "bare TiN(100)", "note": "[C₈H₁₇S]* + RuO₄ → [C₈H₁₇S]ORuO₃*, where the inhibitor's group is in square brackets. Its top is a constrained structure, and no saddle. Somewhere on its path other bonds changed too, or an inhibitor was pushed up.", "rev-vdW-DF2": 1.21, "optB88-vdW": 0.96}]}, {"quantity": "the whole precursor's adsorption energy on the layer with one molecule missing, in eV", "methods_and_checks": ["Plane-wave PAW DFT on slabs in the DFT code. Learned potentials proposed the structures, r²SCAN+rVV10 converged them, and any other method is a single point on those. Energies have no zero-point terms. Each member has the fastest of its searched reactions, by transition-state theory at 250 °C and 10 Pa, so the sort can change along the series. A product can fall back until its by-product leaves, or until a further step uses it up, which is assumed to take a second. An H atom that splits off an arriving molecule on a metal is assumed not to return. The layer is one packing in a small periodic cell, on an ideal slab, and a missing molecule repeats in every cell. A real layer has a range of gaps, and boundaries and dirt, and can spread aside to make room. A co-reactant can also change it, as by hydrolysing a silane's remaining ligands. So these numbers don't say whether a real film grows. No barrier in a layer has been checked against a measurement. Forty cases on layers were searched again, from another seed and with twice the effort. In r²SCAN+rVV10, 76 bound states moved by 0.06 eV on average (5% of the binding), and three were lower by 0.2 to 0.9 eV. 126 reactions' tops moved by 0.15 eV (13% of their mean distance from the gas's level): 12 were lower by 0.2 to 1.3 eV, and 14 higher by 0.2 to 1.0. So the fastest rate at 250 °C moved over a hundredfold on 17 of 75 faces. Both searches share their potentials and their rules for sites, and can miss the same path. These are calculated steps on ideal slabs, and no forecast of whether or where a film grows, even where the methods agree. A rule that we built on such steps called 22 of 50 published cases of selective deposition rightly (44%), where always saying “no selectivity” gets 25."], "members": [{"member": "bare Ru(0001)", "r²SCAN+rVV10": -4.2, "rev-vdW-DF2": -3.7, "optB88-vdW": -3.74}, {"member": "bare TiN(100)", "r²SCAN+rVV10": -5.81, "rev-vdW-DF2": -4.76, "optB88-vdW": -5.21}]}, {"quantity": "the energy of the fastest reaction's top on the layer with one molecule missing, from the reactants, in eV", "methods_and_checks": ["Plane-wave PAW DFT on slabs in the DFT code. Learned potentials proposed the structures, r²SCAN+rVV10 converged them, and any other method is a single point on those. Energies have no zero-point terms. Each member has the fastest of its searched reactions, by transition-state theory at 250 °C and 10 Pa, so the sort can change along the series. A product can fall back until its by-product leaves, or until a further step uses it up, which is assumed to take a second. An H atom that splits off an arriving molecule on a metal is assumed not to return. The layer is one packing in a small periodic cell, on an ideal slab, and a missing molecule repeats in every cell. A real layer has a range of gaps, and boundaries and dirt, and can spread aside to make room. A co-reactant can also change it, as by hydrolysing a silane's remaining ligands. So these numbers don't say whether a real film grows. No barrier in a layer has been checked against a measurement. Forty cases on layers were searched again, from another seed and with twice the effort. In r²SCAN+rVV10, 76 bound states moved by 0.06 eV on average (5% of the binding), and three were lower by 0.2 to 0.9 eV. 126 reactions' tops moved by 0.15 eV (13% of their mean distance from the gas's level): 12 were lower by 0.2 to 1.3 eV, and 14 higher by 0.2 to 1.0. So the fastest rate at 250 °C moved over a hundredfold on 17 of 75 faces. Both searches share their potentials and their rules for sites, and can miss the same path. These are calculated steps on ideal slabs, and no forecast of whether or where a film grows, even where the methods agree. A rule that we built on such steps called 22 of 50 published cases of selective deposition rightly (44%), where always saying “no selectivity” gets 25."], "members": [{"member": "bare Ru(0001)", "note": "RuO₄ → RuO₃* + O*. Its top is a constrained structure, and no saddle.", "r²SCAN+rVV10": -4.28, "rev-vdW-DF2": -3.84, "optB88-vdW": -3.89}, {"member": "bare TiN(100)", "note": "RuO₄ → RuO₃* + O*. Its top is a constrained structure, and no saddle.", "r²SCAN+rVV10": -4.85, "rev-vdW-DF2": -3.61, "optB88-vdW": -4.13}]}]}